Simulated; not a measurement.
{"material": "Pnma SrV₂O₆(001) on Pca2₁ HfO₂(110)", "family": "junctions of semiconductors and insulators", "design": {"substrate": "HfO2 Pca2_1", "film": "SrV2O6", "fit": 1}, "method": "One abrupt interface between two stoichiometric slabs in vacuum, at 0 K, with the film strained to the substrate. Indices are on the axes of each space group's standard setting. Each crystal was relaxed beforehand in r²SCAN+rVV10 in VASP. The learned potential PET-MAD ranked its faces and endings, and with D3 chose the arrangement, and but for magnetic metals and some other magnets set the film's thinning and inner displacements and each slab's far face, which DFT holds as they are. r²SCAN+rVV10 in our DFT code (PAW, 480 eV, dipole correction) relaxed up to 6 Å on each side of the interface, and the same atoms of each slab alone, for up to three pairs of endings. The values are those of the pair with the highest work of separation less the cost of its two cuts, which is the potential's less what the bare slabs gain in DFT. Band edges are those of the unstrained bulk crystals in HSE06, plus any spin–orbit shift from r²SCAN in VASP, lined up by the atoms' potentials in each slab's middle, and followed to the interface along any field there.", "check_against_measurements": {"summary": "The valence offsets were compared with published measurements on 103 pairs, whatever face was measured, and the conduction offsets on 40, many of them derived from measured gaps. They were 0.91 and 0.93 eV off (root mean square). Half of the valence offsets were within 0.38 eV, but 19 missed by over 1 eV, and the worst by 3.9 eV. Sorted afterwards, those with a face that is said to be made neutral by a partly filled plane, or with a warning of a field, did no better than predicting no change, and those with a gap of over 6 eV were about 1.2 eV off. The work and the dipole are unchecked. About a fifth of the library was added after this comparison: most of its magnets, ordered alloys and semimetals, every crystal of over 24 atoms, and those with Pr, Nd or a noble gas.", "properties": {"valence offset": {"bar": "missed, with a mean error in a change of 0.92 eV, against a bar of 0.35 and 1.76 for predicting no change", "least_change_taken_as_resolved": "0.95 eV"}, "conduction offset": {"bar": "missed, with a mean error in a change of 0.70 eV, against a bar of 0.35 and 1.42 for predicting no change", "least_change_taken_as_resolved": "0.95 eV"}}}, "warnings": ["Only those faces of SrV₂O₆ that have small cells were tried, so it may have one of lower energy.", "Nothing tests how far the two crystals would react in time, or whether this interface could be grown. Other faces, endings or oxygen contents can give very different values."], "substrate": {"formula": "HfO2", "space_group": "Pca2_1", "lattice_lengths_A": [5.223, 5.015, 5.037], "face": "(110)", "cells_in_the_ending": 1, "outer_planes_before_relaxing": "HfO₃, Hf at 0.4 Å, O at 0.9 Å, O at 1.3 Å", "on_the_relaxed_bare_face": "each element's outermost atom lies at a depth of 0.0 Å for O and 0.4 Å for Hf", "hse06_gap_eV": 6.04, "r2scan_rvv10_gap_without_spin_orbit_coupling_eV": 4.95, "spin_orbit_coupling_included": true, "bare_ionisation_energy_eV": 7.11, "bare_electron_affinity_eV": 1.07}, "film": {"formula": "SrV2O6", "space_group": "Pnma", "lattice_lengths_A": [9.663, 3.646, 12.536], "face": "(001)", "cells_in_the_ending": 1, "outer_planes_before_relaxing": "O, VO₂ at 0.7 Å, SrVO at 1.2 Å, O at 2.4 Å", "on_the_relaxed_bare_face": "each element's outermost atom lies at a depth of 0.0 Å for O, 0.6 Å for V and 1.1 Å for Sr", "note": "The lattice lengths are the unstrained crystal's, and the bare levels the strained film's.", "hse06_gap_eV": 4.21, "r2scan_rvv10_gap_without_spin_orbit_coupling_eV": 2.97, "spin_orbit_coupling_included": true, "bare_ionisation_energy_eV": 8.11, "bare_electron_affinity_eV": 3.91}, "fit": "2 cells of SrV₂O₆(001) on 2 of HfO₂(110), with [010] along [1-10], in 72.9 Å² and 228 atoms; the film is strained by +4.2% and −0.7% in the plane and −1.1% along its normal", "values": {"valence_offset_eV": -0.67, "conduction_offset_eV": -2.51, "work_of_separation_J_per_m2": 1.56, "shortest_distance_across_A": 1.93, "interface_dipole_eV": 0.33, "alignment": "staggered (type II), with the lower conduction edge in SrV₂O₆ and the higher valence edge in HfO₂"}, "standard_errors": {}, "definitions": {"valence_offset_eV": "The film's valence edge less the substrate's.", "conduction_offset_eV": "The film's conduction edge less the substrate's.", "work_of_separation_J_per_m2": "The energy to part the interface into two relaxed slabs, with the film still strained.", "shortest_distance_across_A": "The shortest distance between an atom of the substrate and one of the film.", "interface_dipole_eV": "How far joining raises the film's levels against the substrate's, from where a common vacuum level puts them."}, "search": ["the learned potential PET-MAD, with D3's dispersion, relaxed 64 placings of 2 pairs of endings, and has a work of separation of 1.56 J/m² for this one", "HfO₂ ends, before relaxing and in one cell of its face, in HfO₃, Hf at 0.4 Å, O at 0.9 Å, O at 1.3 Å", "SrV₂O₆ ends, before relaxing and in one cell of its face, in O, VO₂ at 0.7 Å, SrVO at 1.2 Å, O at 2.4 Å"], "other_endings": ["in the same DFT with HfO₂ ending in O, Hf₂O at 0.6 Å, O₂ at 0.9 Å, HfO₃ at 2.4 Å, which ranks 0.38 J/m² behind: valence offset −0.77 eV, conduction offset −2.60 eV, dipole +0.17 eV and work of separation 1.31 J/m², with a bare ionisation energy of 7.18 eV for HfO₂ and V–O nearest across (its joined cell's furthest atom, of O, moved 0.63 Å)"], "bonding": "shortest distance across 1.93 Å (V–O, the film's atom first); contacts within 1.17 times their covalent radii and 0.7 Å of both atoms' shortest: V–O 1.4 per nm² at 1.93 Å, O–Hf 5.5 per nm² at 2.10–2.45 Å, Sr–O 4.1 per nm² at 2.42–2.68 Å", "structure": {"cell_A": [[0.0, 7.24, 0.0], [-10.074, 0.0, 0.0], [0.0, 0.0, 50.4]], "symbols": "O O O Hf Hf O O Hf Hf O O O O O O Hf Hf O O Hf Hf O O O O O O Hf Hf O O Hf Hf O O O O O O Hf Hf O O Hf Hf O O O O O O Hf Hf O O Hf Hf O O O O O O Hf Hf O O Hf Hf O O O O O O Hf Hf O O Hf Hf O O O O O O Hf Hf O O Hf Hf O O O O O O Hf Hf O O Hf Hf O O O O O O Hf Hf O O Hf Hf O O O O O V O O Sr V O O O O V Sr O O V O O O O V O O Sr V O O O O V Sr O O V O O O O V O O Sr V O O O O V Sr O O V O O O O V O O Sr V O O O O V Sr O O V O O O O V O O Sr V O O O O V Sr O O V O O O O V O O Sr V O O O O V Sr O O V O O", "substrate_atoms": 120, "positions_from_the_learned_potential_A": [[-3.82, 3.31, 7.38], [-1.64, 0.47, 7.41], [-1.22, 3.24, 7.55], [-5.0, 4.9, 7.82], [-5.1, 1.58, 7.85], [-4.19, 6.81, 7.9], [-1.77, 5.32, 8.71], [-2.51, 3.36, 9.13], [-2.5, 7.16, 9.15], [-3.76, 1.67, 9.48], [-4.29, 4.51, 9.58], [-1.22, 1.63, 9.59], [-3.78, 6.79, 10.95], [-1.81, 3.94, 11.0], [-1.26, 6.7, 11.09], [-5.02, 1.24, 11.27], [-5.06, 5.04, 11.41], [-4.33, 3.07, 11.86], [-1.82, 1.58, 12.31], [-2.52, 6.87, 12.81], [-2.52, 3.38, 12.94], [-3.78, 5.2, 13.09], [-4.34, 0.69, 13.16], [-1.26, 5.09, 13.2], [-3.78, 3.04, 14.6], [-1.82, 0.19, 14.64], [-1.26, 2.92, 14.71], [-5.03, 4.74, 14.86], [-5.03, 1.25, 14.98], [-4.34, 6.54, 15.49], [-1.82, 5.05, 15.92], [-2.52, 3.11, 16.43], [-2.52, 6.85, 16.56], [-3.78, 1.43, 16.7], [-4.34, 4.16, 16.78], [-1.26, 1.32, 16.81], [-3.78, 6.51, 18.22], [-1.82, 3.67, 18.25], [-1.26, 6.39, 18.33], [-5.03, 0.98, 18.47], [-5.03, 4.72, 18.6], [-4.34, 2.78, 19.07], [-1.82, 1.29, 19.52], [-2.53, 6.58, 20.02], [-2.52, 3.11, 20.16], [-3.78, 4.92, 20.29], [-4.32, 0.43, 20.41], [-1.25, 4.8, 20.45], [-3.78, 2.82, 21.83], [-1.74, 7.12, 21.81], [-1.24, 2.66, 21.88], [-5.08, 4.45, 22.2], [-5.09, 1.0, 22.26], [-4.32, 6.24, 22.71], [-1.73, 4.8, 23.33], [-2.5, 2.78, 23.57], [-2.54, 6.68, 23.61], [-3.73, 1.15, 23.75], [-4.26, 3.85, 24.06], [-1.24, 1.1, 23.99], [-8.86, 3.31, 7.38], [-6.67, 0.47, 7.41], [-6.25, 3.24, 7.55], [-10.04, 4.9, 7.82], [-0.06, 1.58, 7.85], [-9.23, 6.81, 7.9], [-6.81, 5.32, 8.71], [-7.55, 3.36, 9.13], [-7.53, 7.16, 9.15], [-8.8, 1.67, 9.48], [-9.32, 4.51, 9.58], [-6.26, 1.63, 9.59], [-8.82, 6.79, 10.95], [-6.85, 3.94, 11.0], [-6.3, 6.7, 11.09], [-10.05, 1.24, 11.27], [-0.02, 5.04, 11.41], [-9.37, 3.07, 11.86], [-6.86, 1.58, 12.31], [-7.55, 6.87, 12.81], [-7.55, 3.38, 12.94], [-8.81, 5.2, 13.09], [-9.38, 0.69, 13.16], [-6.29, 5.09, 13.2], [-8.81, 3.04, 14.6], [-6.86, 0.19, 14.64], [-6.29, 2.92, 14.71], [-10.07, 4.74, 14.86], [-10.07, 1.25, 14.98], [-9.38, 6.54, 15.49], [-6.86, 5.05, 15.92], [-7.55, 3.11, 16.43], [-7.55, 6.85, 16.56], [-8.81, 1.43, 16.7], [-9.38, 4.16, 16.78], [-6.29, 1.32, 16.81], [-8.81, 6.51, 18.22], [-6.86, 3.67, 18.25], [-6.29, 6.39, 18.33], [-10.07, 0.98, 18.47], [-10.07, 4.72, 18.6], [-9.37, 2.78, 19.1], [-6.84, 1.28, 19.56], [-7.56, 6.57, 20.03], [-7.55, 3.09, 20.19], [-8.81, 4.89, 20.32], [-9.34, 0.41, 20.4], [-6.29, 4.77, 20.45], [-8.78, 2.74, 21.89], [-6.81, 7.04, 21.85], [-6.33, 2.66, 21.97], [-10.06, 4.43, 22.2], [-10.06, 0.98, 22.26], [-9.34, 6.23, 22.75], [-6.8, 4.73, 23.4], [-7.65, 2.77, 23.74], [-7.56, 6.64, 23.72], [-8.82, 1.05, 23.88], [-9.38, 3.79, 24.08], [-6.35, 1.05, 24.02], [-7.44, 3.96, 43.02], [-9.59, 2.15, 42.7], [-8.97, 3.96, 42.39], [-1.09, 3.96, 42.39], [-3.14, 2.16, 42.32], [-5.06, 3.97, 41.91], [-1.46, 2.16, 41.97], [-8.73, 3.97, 40.79], [-6.09, 2.16, 40.46], [-1.22, 2.16, 40.33], [-3.67, 3.98, 39.94], [-6.45, 2.16, 38.84], [-0.1, 3.96, 38.83], [-8.09, 2.16, 38.64], [-6.08, 3.97, 38.37], [-3.98, 3.98, 38.36], [-4.47, 2.17, 38.07], [-2.47, 3.99, 37.6], [-0.24, 2.12, 37.01], [-8.32, 3.95, 36.5], [-8.82, 2.17, 36.21], [-6.72, 2.14, 36.23], [-4.69, 4.02, 35.99], [-2.66, 2.16, 35.81], [-6.34, 3.93, 35.76], [-9.14, 2.13, 34.63], [-1.6, 3.95, 34.28], [-6.64, 3.94, 34.13], [-4.1, 2.12, 33.78], [-1.3, 3.94, 32.65], [-7.7, 2.16, 32.6], [-9.73, 4.01, 32.42], [-1.68, 2.14, 32.18], [-3.78, 2.16, 32.2], [-3.28, 3.95, 31.91], [-5.28, 2.12, 31.4], [-7.5, 3.99, 30.81], [-9.48, 2.17, 30.28], [-9.0, 3.98, 30.01], [-1.0, 3.97, 29.99], [-3.03, 2.18, 29.71], [-4.98, 3.95, 29.7], [-1.38, 2.17, 29.51], [-8.69, 4.01, 28.42], [-6.36, 2.28, 28.36], [-1.01, 2.16, 27.89], [-3.76, 4.2, 27.56], [-6.43, 2.03, 26.74], [-10.07, 4.05, 26.41], [-8.0, 2.22, 26.08], [-6.11, 3.84, 26.11], [-3.96, 3.8, 26.0], [-4.51, 2.02, 26.19], [-2.32, 3.38, 25.59], [-7.44, 0.34, 43.02], [-9.59, 5.77, 42.7], [-8.97, 0.34, 42.39], [-1.09, 0.34, 42.39], [-3.14, 5.78, 42.32], [-5.06, 0.35, 41.91], [-1.46, 5.78, 41.97], [-8.73, 0.35, 40.79], [-6.09, 5.78, 40.46], [-1.22, 5.78, 40.33], [-3.67, 0.36, 39.94], [-6.45, 5.78, 38.84], [-0.1, 0.34, 38.83], [-8.09, 5.78, 38.64], [-6.08, 0.35, 38.37], [-3.98, 0.36, 38.36], [-4.47, 5.79, 38.07], [-2.47, 0.37, 37.6], [-0.24, 5.74, 37.01], [-8.32, 0.33, 36.5], [-8.82, 5.79, 36.21], [-6.72, 5.76, 36.23], [-4.69, 0.4, 35.99], [-2.66, 5.78, 35.81], [-6.34, 0.31, 35.76], [-9.14, 5.75, 34.63], [-1.6, 0.33, 34.28], [-6.64, 0.32, 34.13], [-4.1, 5.74, 33.78], [-1.3, 0.32, 32.65], [-7.7, 5.78, 32.6], [-9.73, 0.39, 32.42], [-1.68, 5.76, 32.18], [-3.78, 5.78, 32.2], [-3.28, 0.33, 31.91], [-5.28, 5.74, 31.4], [-7.5, 0.37, 30.81], [-9.49, 5.8, 30.3], [-9.01, 0.36, 29.99], [-1.01, 0.37, 30.01], [-3.01, 5.74, 29.8], [-5.26, 0.31, 29.7], [-1.37, 5.79, 29.54], [-8.7, 0.34, 28.4], [-6.38, 5.52, 28.22], [-1.02, 5.82, 27.92], [-3.63, 0.16, 27.9], [-6.41, 5.57, 26.59], [-10.07, 0.55, 26.25], [-7.94, 5.97, 25.78], [-6.03, 0.28, 26.66], [-4.0, 0.21, 26.36], [-4.72, 5.78, 25.81], [-2.49, 6.93, 25.69]], "relaxed_positions_A": [[-3.82, 3.31, 7.38], [-1.64, 0.47, 7.41], [-1.22, 3.24, 7.55], [-5.0, 4.9, 7.82], [-5.1, 1.58, 7.85], [-4.19, 6.81, 7.9], [-1.77, 5.32, 8.71], [-2.51, 3.36, 9.13], [-2.5, 7.16, 9.15], [-3.76, 1.67, 9.48], [-4.29, 4.51, 9.58], [-1.22, 1.63, 9.59], [-3.78, 6.79, 10.95], [-1.81, 3.94, 11.0], [-1.26, 6.7, 11.09], [-5.02, 1.24, 11.27], [-5.06, 5.04, 11.41], [-4.33, 3.07, 11.86], [-1.82, 1.58, 12.31], [-2.52, 6.87, 12.81], [-2.52, 3.38, 12.94], [-3.78, 5.2, 13.09], [-4.34, 0.69, 13.16], [-1.26, 5.09, 13.2], [-3.78, 3.04, 14.6], [-1.82, 0.19, 14.64], [-1.26, 2.92, 14.71], [-5.03, 4.74, 14.86], [-5.03, 1.25, 14.98], [-4.34, 6.54, 15.49], [-1.82, 5.05, 15.92], [-2.52, 3.11, 16.43], [-2.52, 6.85, 16.56], [-3.78, 1.43, 16.7], [-4.34, 4.16, 16.78], [-1.26, 1.32, 16.81], [-3.78, 6.51, 18.22], [-1.82, 3.67, 18.25], [-1.26, 6.39, 18.33], [-5.03, 0.98, 18.47], [-5.03, 4.72, 18.6], [-4.35, 2.78, 19.09], [-1.83, 1.29, 19.52], [-2.53, 6.57, 20.01], [-2.52, 3.1, 20.15], [-3.78, 4.92, 20.3], [-4.33, 0.42, 20.41], [-1.26, 4.8, 20.45], [-3.78, 2.81, 21.83], [-1.75, 7.12, 21.81], [-1.24, 2.65, 21.88], [-5.08, 4.44, 22.18], [-5.09, 1.0, 22.25], [-4.34, 6.24, 22.72], [-1.74, 4.79, 23.32], [-2.5, 2.76, 23.56], [-2.55, 6.66, 23.59], [-3.74, 1.14, 23.75], [-4.25, 3.85, 24.07], [-1.25, 1.09, 23.99], [-8.86, 3.31, 7.38], [-6.67, 0.47, 7.41], [-6.25, 3.24, 7.55], [-10.04, 4.9, 7.82], [-0.06, 1.58, 7.85], [-9.23, 6.81, 7.9], [-6.81, 5.32, 8.71], [-7.55, 3.36, 9.13], [-7.53, 7.16, 9.15], [-8.8, 1.67, 9.48], [-9.32, 4.51, 9.58], [-6.26, 1.63, 9.59], [-8.82, 6.79, 10.95], [-6.85, 3.94, 11.0], [-6.3, 6.7, 11.09], [-10.05, 1.24, 11.27], [-0.02, 5.04, 11.41], [-9.37, 3.07, 11.86], [-6.86, 1.58, 12.31], [-7.55, 6.87, 12.81], [-7.55, 3.38, 12.94], [-8.81, 5.2, 13.09], [-9.38, 0.69, 13.16], [-6.29, 5.09, 13.2], [-8.81, 3.04, 14.6], [-6.86, 0.19, 14.64], [-6.29, 2.92, 14.71], [-10.07, 4.74, 14.86], [-10.07, 1.25, 14.98], [-9.38, 6.54, 15.49], [-6.86, 5.05, 15.92], [-7.55, 3.11, 16.43], [-7.55, 6.85, 16.56], [-8.81, 1.43, 16.7], [-9.38, 4.16, 16.78], [-6.29, 1.32, 16.81], [-8.81, 6.51, 18.22], [-6.86, 3.67, 18.25], [-6.29, 6.39, 18.33], [-10.07, 0.98, 18.47], [-10.07, 4.72, 18.6], [-9.38, 2.78, 19.11], [-6.85, 1.28, 19.56], [-7.56, 6.56, 20.03], [-7.55, 3.08, 20.18], [-8.81, 4.9, 20.33], [-9.35, 0.4, 20.4], [-6.29, 4.78, 20.46], [-8.78, 2.74, 21.88], [-6.82, 7.05, 21.85], [-6.32, 2.65, 21.97], [-10.06, 4.43, 22.17], [-10.06, 0.97, 22.24], [-9.35, 6.22, 22.76], [-6.81, 4.72, 23.38], [-7.64, 2.77, 23.72], [-7.56, 6.64, 23.7], [-8.82, 1.05, 23.87], [-9.38, 3.78, 24.08], [-6.35, 1.04, 24.04], [-7.44, 3.95, 43.01], [-9.59, 2.14, 42.69], [-8.98, 3.95, 42.37], [-1.09, 3.95, 42.37], [-3.14, 2.15, 42.3], [-5.06, 3.96, 41.89], [-1.46, 2.16, 41.95], [-8.74, 3.96, 40.77], [-6.09, 2.15, 40.44], [-1.22, 2.15, 40.32], [-3.67, 3.97, 39.92], [-6.45, 2.15, 38.82], [-0.11, 3.95, 38.81], [-8.1, 2.15, 38.63], [-6.08, 3.96, 38.36], [-3.98, 3.97, 38.34], [-4.47, 2.16, 38.06], [-2.47, 3.98, 37.58], [-0.25, 2.11, 37.0], [-8.32, 3.94, 36.48], [-8.82, 2.16, 36.2], [-6.72, 2.13, 36.21], [-4.69, 4.01, 35.97], [-2.66, 2.15, 35.8], [-6.34, 3.92, 35.74], [-9.14, 2.12, 34.61], [-1.61, 3.94, 34.27], [-6.64, 3.93, 34.11], [-4.1, 2.11, 33.77], [-1.3, 3.93, 32.64], [-7.7, 2.15, 32.58], [-9.73, 4.0, 32.41], [-1.68, 2.13, 32.17], [-3.78, 2.15, 32.18], [-3.28, 3.94, 31.9], [-5.28, 2.11, 31.39], [-7.51, 3.98, 30.8], [-9.47, 2.16, 30.26], [-9.0, 3.98, 29.99], [-1.0, 3.96, 29.99], [-3.03, 2.17, 29.71], [-4.98, 3.94, 29.66], [-1.38, 2.16, 29.51], [-8.7, 4.0, 28.41], [-6.36, 2.28, 28.35], [-1.03, 2.15, 27.89], [-3.77, 4.22, 27.54], [-6.43, 2.02, 26.73], [-10.06, 4.07, 26.38], [-8.0, 2.21, 26.08], [-6.12, 3.84, 26.1], [-3.94, 3.78, 25.98], [-4.51, 2.02, 26.19], [-2.3, 3.36, 25.59], [-7.44, 0.33, 43.01], [-9.59, 5.76, 42.69], [-8.98, 0.33, 42.37], [-1.09, 0.33, 42.37], [-3.14, 5.77, 42.3], [-5.06, 0.34, 41.89], [-1.46, 5.78, 41.95], [-8.74, 0.34, 40.77], [-6.09, 5.77, 40.44], [-1.22, 5.77, 40.32], [-3.67, 0.35, 39.92], [-6.45, 5.77, 38.82], [-0.11, 0.33, 38.81], [-8.1, 5.77, 38.63], [-6.08, 0.34, 38.36], [-3.98, 0.35, 38.34], [-4.47, 5.78, 38.06], [-2.47, 0.36, 37.58], [-0.25, 5.73, 37.0], [-8.32, 0.32, 36.48], [-8.82, 5.78, 36.2], [-6.72, 5.75, 36.21], [-4.69, 0.39, 35.97], [-2.66, 5.77, 35.8], [-6.34, 0.3, 35.74], [-9.14, 5.74, 34.61], [-1.61, 0.32, 34.27], [-6.64, 0.31, 34.11], [-4.1, 5.74, 33.77], [-1.3, 0.31, 32.64], [-7.7, 5.77, 32.58], [-9.73, 0.38, 32.41], [-1.68, 5.75, 32.17], [-3.78, 5.77, 32.18], [-3.28, 0.32, 31.9], [-5.28, 5.73, 31.39], [-7.51, 0.36, 30.8], [-9.49, 5.79, 30.29], [-9.01, 0.35, 29.97], [-1.01, 0.36, 30.01], [-3.02, 5.73, 29.82], [-5.3, 0.3, 29.64], [-1.38, 5.78, 29.54], [-8.7, 0.33, 28.39], [-6.38, 5.51, 28.23], [-1.05, 5.81, 27.93], [-3.62, 0.14, 27.88], [-6.4, 5.56, 26.59], [-10.06, 0.55, 26.2], [-7.93, 5.97, 25.78], [-6.02, 0.28, 26.69], [-3.99, 0.21, 26.34], [-4.72, 5.78, 25.79], [-2.48, 6.91, 25.68]], "largest_force_eV_per_A": 0.073}, "run_times": ["structure search with the learned potential PET-MAD and D3 (228 atoms): 769 s on 16 vCPUs (AMD EPYC).", "r²SCAN+rVV10 potentials and edges of a bulk crystal in our DFT code, 2 runs (12 to 36 atoms): 10 to 26 s each on 16 vCPUs (Intel Xeon).", "HSE06 band edges of a bulk crystal in our DFT code (12 atoms): 11 s on 16 vCPUs (AMD EPYC).", "HSE06 band edges of a bulk crystal in our DFT code (36 atoms): 17 s on 60 vCPUs (AMD EPYC).", "r²SCAN+rVV10 relaxation of a slab in our DFT code, 5 runs (108 to 228 atoms): 54 to 766 s each on 16 vCPUs (AMD EPYC, Intel Xeon).", "r²SCAN+rVV10 single point of a slab in our DFT code, 5 runs (108 to 228 atoms): 47 to 469 s each on 16 vCPUs (AMD EPYC, Intel Xeon)."]}